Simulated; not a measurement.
{"property": "local vibrational modes of a defect", "host": "4H-SiC", "formula": "SiC", "defect": "F on a site of C paired with an interstitial O", "symbol": "F_C–O_i", "charge": "0", "space_group_of_the_host": "P6_3mc", "series": ["Local modes of an interstitial O paired with another defect, in 4H-SiC", "Local modes of F_C–O_i in 4H-SiC, by charge", "Local modes of F_C–O_i(0) across hosts"], "method": "Every value is calculated by DFT, and not measured, in the plane-wave PAW program VASP 6.6.1, and is in the meta-GGA r²SCAN unless it's under another method's name. The cell has 160 sites, on the lattice of r²SCAN in our DFT code, with one mean-value k-point, a cutoff of 500 eV and the PAW files C_GW_new, F_GW_new, O_GW_new and Si. Each run began with a rough one in PBEsol. The form and spin that it starts from were the lowest at this charge in HSE06, in a search of many sites, shapes and spins in our DFT code, on an earlier build, in which this charge is stable for some Fermi levels. That leaves out states whose carrier spreads into the host's bands. Such a search misses a lower form in about 4% of cases. r²SCAN relaxed that start, and moved each light atom (O#1 and F#2) by ±0.02 Å along three axes. The other force constants began as the perfect supercell's in r²SCAN, with guessed springs for new bonds. Those that a local mode needs were then calculated, by further moves along it, until at least 95% of it lay along calculated moves. That analysis is by our own code. To compare methods, r²SCAN, the screened hybrid HSE06 and the GGAs PBEsol and RPBE were each set to relax the defect in a cell of 96 sites with one k-point, and to move it there along the highest of those modes, up to three (only the highest of a degenerate set), allowing for a small change in their shape. All keep that one lattice. Each method's own would change its values. There is no dispersion term, spin–orbit coupling, temperature or zero-point expansion of the lattice.", "lab_check": "For modes of heavier atoms, r²SCAN passed a check against 45 measured lines in semiconductors, with none in an oxide. It found no mode for one. Its harmonic values of the rest were 2.0% off on average and 9% at worst, and its changes between defects in one host were 8% off, with the right sign in 269 of the 270 that were over 3%. HSE06 was about 2% off, and PBEsol and RPBE 3 to 4% too low. Over both H and heavier atoms, 45 isotope shifts were 4.6% off. Most of the measured lines were read in abstracts, reviews and tables, and no mode in a gap of the host's bands was among them.", "known_error": "Most defects' modes in such crystals differ by under 3% between this cell and a smaller one. But among those for which the smaller was given up, as here, they differed by up to 15%, and no cell larger than this one was tried. Harder PAW files at 950 eV changed 115 defects' modes by 0.5% on average and 7% at most. Moving every atom changed three defects' by at most 0.2%. A mode near a band's edge can count as local in one cell and not in another, and one can be missed if it's weakly localised, above all in a gap, or if it lies mostly on a displaced neighbour. Under 1,000 cm⁻¹ HSE06's values, which come from its forces, are now and then rough. ", "definitions": "A local mode here lies outside the perfect crystal's phonon bands (over 1% above their top, or in a gap and 2.5% clear of them), and has at least 30% of its kinetic energy on the light atoms and their neighbours. The defect's other atoms may have modes of their own, which are given apart, and only where they were calculated and lie over 2% above the bands. The point group is that of the atoms within about 3 Å of the defect, to 0.05 Å. Modes that it makes degenerate are given as one, at their mean, since the cell's shape and its k-points can split them, and can lower the point group too. Wavenumbers are harmonic unless they're called anharmonic, and are for each element's commonest isotope. Whether a mode shows in infrared absorption or Raman scattering isn't calculated. A light atom's force constants and own wavenumbers are with every other atom held, along its three principal axes, and aren't lines of a spectrum. Its quartiles are those of the wavenumbers among which its kinetic energy along that axis is shared once all atoms move. Inside the host's bands these are rough, since they rest mostly on the perfect crystal's force constants, and are no sharp lines. A small v is a vacancy.", "notes": ["A smaller cell, of 96 sites, was tried first and given up. A light atom's bond came out 6.1% off the search's."], "structure_in_r²SCAN": {"shape": "One O lies 0.81 Å from a 4-fold site of C, with 2 Si at 1.64 Å and 1 F at 2.09 Å. One F lies between the sites, with 2 Si at 1.76 to 1.78 Å and 1 O at 2.09 Å. Those two atoms are 2.09 Å apart.", "point_group": "Cs", "atoms_Å": {"O#1": "0.000 0.000 0.000", "F#2": "1.482 0.859 1.200", "Si#3": "-1.113 -0.638 1.019", "Si#4": "0.458 0.267 -1.555", "Si#5": "2.397 -0.645 1.237", "Si#6": "0.629 2.422 1.241"}, "largest_force_left_eV/Å": 0.006}, "electrons_in_r²SCAN": {"net_spin_μB": 1, "moments_in_the_atoms'_spheres_μB": {"Si#5": 0.06, "Si#6": 0.07}, "least_gap_within_one_spin_at_the_k_point_eV": 0.58, "energies_of_other_net_spins_above_it_unrelaxed_with_96_sites_and_one_k_point_eV": {"3 μB": 3.15}}, "top_of_the_host's_phonon_bands_in_r²SCAN": "956 cm⁻¹, from the force constants of a perfect cell of 160 sites. Those lack the long-range field of the longest longitudinal optical waves, which may lie higher, or in a gap. Without that field a gap among the optical bands can also close, and a mode in it then isn't listed.", "local_modes": [{"r²SCAN_wavenumber_cm⁻¹": 1011, "degeneracy": 1, "lies": "6% above the host's phonon bands, but so near them that the longest longitudinal optical waves, which the cell lacks, may reach it", "motion": "O#1 moves to and fro between Si#3 and Si#4, lengthening one distance as it shortens the other: an asymmetric stretch.", "shares_of_its_kinetic_energy": {"O#1": 0.71, "Si#3": 0.1, "Si#4": 0.08}, "moves_for_a_longest_of_1": {"O#1": "0.51 0.29 -0.81", "Si#3": "-0.17 -0.10 0.19", "Si#4": "-0.09 -0.05 0.23"}, "changes_of_bonds_with_those_moves": {"O#1–Si#3": 1.24, "O#1–Si#4": -1.21}, "direction_of_O#1's_move": "36° from the c axis", "isotopes_in_r²SCAN": [{"change": "¹⁸O in place of ¹⁶O at O#1", "wavenumber_cm⁻¹": 973, "shift_cm⁻¹": -38.7}], "by_method_with_96_sites_and_one_k_point_cm⁻¹": {"r²SCAN": 1027, "HSE06": 1019, "PBEsol": 980, "RPBE": 985}, "methods'_range_as_%_of_their_mean": 4.8}], "light_atoms_in_r²SCAN": [{"atom": "O#1", "neighbours_Å": {"Si#3": 1.638, "Si#4": 1.643}, "angle_between_them_°": 147, "principal_axes": [{"axis": "-0.51 -0.29 0.81", "force_constant_eV/Å²": 47.2, "own_wavenumber_cm⁻¹": 896, "quartiles_cm⁻¹": [860, 1010, 1010]}, {"axis": "-0.70 -0.41 -0.58", "force_constant_eV/Å²": 18.9, "own_wavenumber_cm⁻¹": 566, "quartiles_cm⁻¹": [180, 600, 730]}, {"axis": "-0.50 0.87 0.00", "force_constant_eV/Å²": 5.52, "own_wavenumber_cm⁻¹": 306, "quartiles_cm⁻¹": [220, 260, 330]}]}, {"atom": "F#2", "neighbours_Å": {"Si#5": 1.761, "Si#6": 1.781, "O#1": 2.092}, "principal_axes": [{"axis": "0.80 0.32 0.51", "force_constant_eV/Å²": 13.2, "own_wavenumber_cm⁻¹": 434, "quartiles_cm⁻¹": [180, 310, 560]}, {"axis": "0.41 -0.91 -0.06", "force_constant_eV/Å²": 12.6, "own_wavenumber_cm⁻¹": 424, "quartiles_cm⁻¹": [310, 410, 440]}, {"axis": "-0.45 -0.26 0.86", "force_constant_eV/Å²": 6.07, "own_wavenumber_cm⁻¹": 295, "quartiles_cm⁻¹": [190, 260, 300]}]}], "bonds_by_method_with_96_sites_and_one_k_point_Å": {"mean from O#1 to Si#3 and Si#4": {"r²SCAN": 1.637, "HSE06": 1.64, "PBEsol": 1.654, "RPBE": 1.654}, "mean from F#2 to Si#5 and Si#6": {"r²SCAN": 1.794, "HSE06": 1.773, "PBEsol": 1.779, "RPBE": 1.789}}, "host_crystal": {"primitive_cell_Å": ["3.0779 0.0000 0.0000", "-1.5390 2.6655 0.0000", "0.0000 0.0000 10.0772"], "supercell_matrices": {"160 sites": [[0, 4, 0], [2, -1, -1], [-5, -2, 0]], "96 sites": [[4, 2, 0], [-2, 2, 0], [1, 2, 1]]}}, "run_times": ["r²SCAN relaxation, force constants and local modes, in VASP, in the small cell (97 atoms): 4,705 s on 16 vCPUs (AMD EPYC).", "r²SCAN relaxation, force constants and local modes, in VASP, in the main cell (161 atoms): 4,886 s on 32 vCPUs (Intel Xeon).", "r²SCAN relaxation and displacements, in VASP, in the small cell (97 atoms): 1,205 s on 16 vCPUs (AMD EPYC).", "HSE06 relaxation and displacements, in VASP, in the small cell (97 atoms): 2,492 s on 32 vCPUs (Intel Xeon).", "PBEsol relaxation and displacements, in VASP, in the small cell (97 atoms): 570 s on 16 vCPUs (AMD EPYC).", "RPBE relaxation and displacements, in VASP, in the small cell (97 atoms): 542 s on 16 vCPUs (AMD EPYC).", "r²SCAN single point at another spin, in VASP, in the small cell (97 atoms): 96 s on 16 vCPUs (AMD EPYC)."]}